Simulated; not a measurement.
{"reaction": "Si(CH3)3(N(CH3)2) + CH3 → Si(CH3)3(N(CH2)(CH3)) + CH4", "what": "Abstraction in the gas: CH3 takes H from C.", "about": "One reaction of two uncharged molecules in the gas. The first is a precursor for atomic layer or chemical vapour deposition, a fragment of one or the product of its earlier exchanges, and the other a co-reactant, etchant, by-product or radical that it may meet. Such reactions run where doses overlap, and are only analogues of those on a surface. The reaction was listed by rule, so the same pair may react faster in another way, and its molecules may never have been made. Each is taken as a monomer, though some, such as BH3 and many of Al's, dimerise. Formulas show which atoms are joined, and no multiple bonds.", "method": {"program": "PySCF 2.15.1, in Gaussian basis sets with density fitting. Elements beyond Kr have scalar-relativistic core potentials, and lighter ones no relativity.", "search": "The learned potential OrbMol-v2 searched each molecule's shapes, conformers and spins. It sought the path from random guesses with the bonds half made, and by drawing the free molecules together, and followed each saddle down on both sides. Isomers of one complex are taken to interconvert freely.", "structures": "The lowest few forms of each molecule and the lowest path's saddles were relaxed in ωB97X-D3(BJ), in def2-TZVP with def2-SVP on C and H. So were that path's intermediates, and the reactants' complex and the deepest one where the potential binds them by over 34 kJ/mol, in one whole spin. That functional also gave the harmonic vibrations (by finite differences), the dipoles, the Mayer bond orders and the Hirshfeld charges, whose free atoms are spherical, spin-restricted Hartree–Fock ones.", "energies": "Single points on those structures in def2-TZVPD, with no counterpoise correction. ωB97M-V is the main method, and each molecule has the spin that is lowest in it. Open shells are unrestricted, and so is a singlet saddle, pair's complex or molecule with a partly filled d shell, where ωB97X-D3(BJ) finds that lower. Those states were tested for stability only in that functional, from which the others start. The d⁰ molecules of Cr, Ru and Os were tested too, unless a doubt says otherwise, but are taken as open shells only where all four functionals prefer that by 8 kJ/mol or more, since exact exchange favours it. Other singlet molecules are restricted and untested. r²SCAN has no exact exchange, and usually puts barriers too low. Spin–orbit coupling is left out, but for the levels of free O, OH and halogen atoms, which are from separate first-order PBE0 runs in our DFT code.", "CCSD(T)": "On restricted Hartree–Fock orbitals with a frozen core, in def2-TZVPP, plus MP2's change on going to def2-QZVPP. It isn't extrapolated to a complete basis. Transition metals' outer s and p shells, and the d shells of Ga to Br and In to I, are correlated in these valence bases with no counterpoise correction, which overbinds their saddles and complexes (by up to 26 kJ/mol, or 39%, in a few tests in MP2).", "thermal_terms": "Ideal gases at 1 bar, of rigid rotors with unscaled harmonic vibrations, each in one conformer. The entropy of modes under about 100 cm⁻¹ is damped by Grimme's formula. All the methods share these terms.", "rates": "Transition-state theory from the free reactants over each saddle, with Eckart's tunnelling. That is in series with their meeting, as hard spheres 5 Å across, and with the products' parting, by detailed balance with such a meeting (or for a single product, with its falling apart at kT/h). They're forward rates, in the limit of high pressure, with any complex in a steady state. An error of 10 kJ/mol changes one eightfold at 300 °C. The shared entropies' error can be tenfold too, and isn't in the spread."}, "known_errors": ["Against measurements on small molecules, ωB97M-V missed three of our five marks. Its reaction enthalpies are off by 7 kJ/mol on average (8%) in 27 cases with no transition metal, which passed, and by 20 (24%) in 14 with one, which missed. Its 16 rates of abstraction are off threefold on average, which passed. Its 12 other rates are off twentyfold, and their changes between like cases by 106%, which missed. The worst are its only two of transition metals: Ti(NMe2)4 with NH3 is ten million times too slow, for no known reason, and Fe(CO)4 with H2, which changes spin, 20,000 times too fast. Its 20 activation energies are off by 7 kJ/mol (42%), which missed. In that order CCSD(T), which lacks that Ti case, is off by 6%, 16%, elevenfold, eightfold and 21%. Four more cases have no calculated rate. Nearly all the rates are of silanes and germanes, and none is of Mo, W, Ru, Rh or Ir, nor of an exchange between centres, a silylation, an addition to an oxo or a transfer of O.", "In 47 random cases with a rate, most of them small, a separate search from other random starts gave one over ten times higher in 1 (2%), by 300,000 times, and over ten times lower in 2.", "DFT refines only the potential's lowest saddle for a stage, unless that fails. "], "molecules": {"Si(CH3)3(N(CH3)2)": {"spin": "singlet", "reacting_bonds": ["C–H 1.10 Å, order 0.96"], "charges_e": ["C -0.07"], "dipole_D": 0.31, "symmetry_number": 1}, "CH3": {"spin": "doublet", "dipole_D": 0.0, "symmetry_number": 6}, "Si(CH3)3(N(CH2)(CH3))": {"spin": "doublet", "dipole_D": 1.08, "symmetry_number": 1}, "CH4": {"spin": "singlet", "reacting_bonds": ["C–H 1.10 Å, order 1.00"], "dipole_D": 0.0, "symmetry_number": 12}}, "reaction_enthalpy_at_298_K_kJ_mol": {"ωB97M-V": -61.6, "PW6B95-D3(BJ)": -67.6, "PBE0-D3(BJ)": -61.7, "r²SCAN-D4": -59.3, "CCSD(T)": -56.4, "range": "11.2 kJ/mol, 18% of their mean size", "signs": "agree"}, "of_which_zero_point_kJ_mol": 3.8, "reaction_entropy_at_298_K_J_mol_K": 1.1, "ωB97M-V_reaction_free_energy_at_1_bar_kJ_mol": {"100 °C": -62.0, "200 °C": -62.1, "300 °C": -62.1, "400 °C": -62.1}, "paths": [{"whole_spin": "doublet", "tries": 200, "path": "The lowest found. A lower one may exist.", "stages": [{"saddle_between": "the reactants' complex and the products' complex, by descents on the potential, whose saddle is like this one", "imaginary_mode_cm-1": "1466i", "enthalpy_over_the_free_reactants_at_298_K_kJ_mol": {"ωB97M-V": 33.4, "PW6B95-D3(BJ)": 20.8, "PBE0-D3(BJ)": 16.2, "r²SCAN-D4": 15.3, "range": "18.1 kJ/mol, 84% of their mean size", "signs": "agree"}, "of_which_zero_point_kJ_mol": -2.0, "entropy_at_298_K_J_mol_K": -128.6, "parting": ["C–H 1.27 Å, order 0.61"], "forming": ["C–H 1.47 Å, order 0.43"], "charge_on_the_first_reactants_atoms_e": 0.06, "spin_on_them": 0.45, "structure_Å": "C 0.00 0.00 0.00; H -0.12 0.83 -0.72; H -0.44 0.31 0.96; H 1.08 -0.15 0.16; N -0.62 -1.23 -0.47; C -0.06 -1.72 -1.68; H -0.43 -2.72 -1.95; H -0.39 -0.98 -2.66; H 1.04 -1.70 -1.68; Si -2.29 -1.52 -0.07; C -3.41 -0.24 -0.87; H -3.14 0.78 -0.55; H -4.47 -0.41 -0.58; H -3.35 -0.29 -1.96; C -2.76 -3.22 -0.69; H -2.77 -3.28 -1.79; H -3.78 -3.47 -0.34; H -2.07 -3.99 -0.31; C -2.50 -1.44 1.78; H -3.54 -1.69 2.05; H -1.83 -2.15 2.29; H -2.30 -0.43 2.18; C -0.87 -0.09 -3.74; H -1.23 0.81 -3.23; H 0.01 0.08 -4.38; H -1.66 -0.67 -4.23"}]}], "rates": {"°C": [100, 200, 300, 400], "log10_rate_constant_cm3_per_molecule_and_s": {"ωB97M-V": [-17.2, -16.4, -15.7, -15.3], "PW6B95-D3(BJ)": [-15.5, -15.0, -14.6, -14.3], "PBE0-D3(BJ)": [-14.9, -14.5, -14.2, -13.9], "r²SCAN-D4": [-14.8, -14.4, -14.1, -13.9], "range": [2.4, 2.0, 1.6, 1.4]}, "ωB97M-V_log10_chance_per_collision": [-8.0, -7.2, -6.6, -6.2], "ωB97M-V_limited_at_300_°C_by": "a saddle", "ωB97M-V_tunnelling_factor_at_the_highest_saddle": [4.5, 2.5, 1.8, 1.6]}, "run_times": ["search over shapes, conformers and spins, with the learned potential OrbMol-v2, 4 runs (4 to 22 atoms): 9 to 74 s each on 4 vCPUs (AMD EPYC, Intel Xeon).", "ωB97X-D3(BJ) relaxations and vibrations, and single points in four functionals, in PySCF, 2 runs (21 to 22 atoms): 660 to 1,014 s each on 8 vCPUs (AMD EPYC).", "ωB97X-D3(BJ) relaxations and vibrations, and single points in four functionals, in PySCF, 2 runs (4 to 5 atoms): 15 to 17 s each on 4 vCPUs (AMD EPYC).", "search for a reaction's path, with the learned potential OrbMol-v2, 2 runs (26 atoms): 456 to 967 s each on 16 vCPUs (AMD EPYC, Intel Xeon).", "ωB97X-D3(BJ) saddle search and vibrations, and single points in four functionals, in PySCF (26 atoms): 2,490 s on 8 vCPUs (Intel Xeon).", "CCSD(T) in a triple-zeta basis, and MP2 in that and a quadruple-zeta one, in PySCF, 2 runs (21 to 22 atoms): 2,165 to 13,246 s each on 32 vCPUs (AMD EPYC).", "CCSD(T) in a triple-zeta basis, and MP2 in that and a quadruple-zeta one, in PySCF, 2 runs (4 to 5 atoms): 7 to 11 s each on 4 vCPUs (AMD EPYC)."]}